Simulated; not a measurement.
{"material": "amorphous Si₈₅Sc₉Ta₆ oxynitride with 18% N", "family": "silicate, aluminate and oxynitride glasses", "design": {"Al": 0, "Mg": 0, "Sr": 0, "La": 0, "Y": 0, "Sc": 9, "Ta": 6, "Ti": 0, "nitrogen": 18}, "nominal_atomic_percent": {"Si": 30.13, "Sc": 3.19, "Ta": 2.13, "O": 52.93, "N": 11.62}, "method": "One small cell of this glass, which a learned potential quenched from the melt. r²SCAN in the DFT code relaxed the atoms without spin, in a cell whose volume the potential had set, and HSE06 was run on the result. A gap lies between a cell's highest filled and lowest empty levels at Γ, so tail and defect states count. The formation energy is from the elements' crystals and O₂ and N₂ molecules, with no correction. The quench is many orders of magnitude faster than any real melt's, and the glass has no hydrogen or pores, so a deposited film may be denser or lighter. This composition may crystallise, unmix or lose nitrogen when it is really melted.", "check_against_measurements": "None of these values has been checked against measurements.", "atoms_in_the_cell": {"N": 9, "O": 42, "Sc": 2, "Si": 25, "Ta": 1}, "shows_crystalline_order": false, "formation_energy_ev_per_atom": -2.546, "r2scan_gap_ev": 2.527, "hse06_gap_ev": 3.548, "relaxation": {"converged": true, "steps": 15, "energy_change_ev": -0.203, "largest_force_left_ev_per_angstrom": 0.033}, "structure_from_the_learned_potential": {"cubic_cell_side_angstrom": 10.332, "positions_angstrom": {"N": [[9.561, 1.209, 6.58], [7.432, 1.791, 4.901], [7.235, 1.789, 7.934], [4.755, 1.056, 0.89], [2.286, 5.884, 0.853], [7.527, 6.588, 6.075], [8.35, 3.808, 6.176], [0.39, 5.427, 4.518], [5.645, 2.771, 9.669]], "O": [[3.758, 9.262, 5.937], [2.349, 7.454, 4.682], [4.938, 6.393, 0.119], [2.329, 1.239, 2.43], [3.983, 9.562, 2.621], [3.559, 3.558, 0.812], [0.449, 4.173, 10.24], [10.179, 7.752, 5.743], [6.622, 4.624, 7.933], [6.588, 5.746, 2.036], [10.31, 6.838, 10.0], [1.482, 0.12, 5.466], [3.142, 2.642, 4.531], [6.037, 8.242, 1.606], [1.634, 3.029, 6.76], [8.616, 4.17, 3.49], [8.232, 3.584, 9.765], [5.039, 7.864, 4.13], [4.588, 9.843, 8.852], [4.106, 5.145, 2.856], [1.728, 5.842, 6.643], [1.772, 3.815, 2.62], [10.027, 5.647, 1.902], [4.184, 6.723, 6.41], [7.902, 9.15, 5.353], [8.688, 7.01, 3.716], [5.822, 3.279, 2.058], [6.58, 10.038, 3.354], [9.006, 8.56, 8.558], [9.412, 0.222, 3.974], [2.126, 9.895, 7.984], [2.56, 10.039, 0.323], [10.04, 1.575, 9.627], [3.324, 5.422, 8.667], [8.946, 5.781, 8.172], [6.194, 4.307, 4.343], [3.595, 1.363, 6.724], [7.448, 0.059, 9.994], [7.586, 6.927, 10.173], [2.959, 7.828, 9.388], [3.931, 4.136, 6.519], [0.572, 2.251, 4.321]], "Sc": [[0.22, 3.893, 5.827], [8.971, 0.189, 8.534]], "Si": [[9.722, 3.066, 9.895], [1.973, 2.44, 3.438], [7.817, 5.34, 7.043], [6.922, 3.29, 8.771], [7.79, 0.129, 4.359], [2.928, 4.648, 1.839], [3.857, 7.806, 5.244], [8.911, 7.092, 9.186], [3.395, 6.396, 9.947], [3.107, 2.804, 6.164], [6.323, 6.837, 0.853], [5.447, 8.924, 2.954], [0.594, 5.696, 0.591], [8.096, 2.048, 6.49], [0.063, 0.839, 5.146], [3.313, 5.534, 7.073], [2.719, 10.328, 6.522], [8.54, 7.604, 5.289], [7.592, 3.523, 4.587], [3.393, 0.322, 1.587], [1.058, 6.709, 5.366], [9.476, 5.604, 3.402], [5.675, 4.693, 2.857], [3.042, 9.41, 9.24], [4.928, 2.738, 0.843]], "Ta": [[5.858, 0.758, 9.521]]}}, "structure_relaxed_by_dft": {"cubic_cell_side_angstrom": 10.332, "positions_angstrom": {"N": [[9.532, 1.084, 6.583], [7.494, 1.782, 4.876], [7.183, 1.764, 7.903], [4.753, 1.029, 0.797], [2.291, 5.841, 0.875], [7.577, 6.536, 6.015], [8.34, 3.761, 6.225], [0.442, 5.575, 4.528], [5.686, 2.773, 9.672]], "O": [[3.844, 9.389, 5.987], [2.378, 7.601, 4.758], [4.94, 6.402, 0.173], [2.395, 1.223, 2.394], [4.014, 9.536, 2.57], [3.571, 3.524, 0.834], [0.448, 4.144, 10.265], [10.148, 7.849, 5.744], [6.616, 4.643, 7.924], [6.621, 5.684, 2.029], [0.003, 6.824, 10.008], [1.5, 0.105, 5.478], [3.105, 2.571, 4.573], [6.089, 8.195, 1.663], [1.458, 3.18, 6.639], [8.746, 4.202, 3.657], [8.272, 3.58, 9.669], [5.07, 7.941, 4.185], [4.551, 9.791, 8.878], [4.134, 5.109, 2.852], [1.74, 6.076, 6.745], [1.794, 3.784, 2.663], [9.998, 5.626, 1.902], [4.222, 6.804, 6.455], [7.803, 9.152, 5.357], [8.7, 7.1, 3.687], [5.835, 3.216, 2.072], [6.59, 10.079, 3.303], [9.023, 8.528, 8.564], [9.409, 0.127, 3.973], [2.1, 9.837, 7.985], [2.529, 9.991, 0.322], [10.051, 1.551, 9.624], [3.386, 5.406, 8.678], [8.942, 5.78, 8.185], [6.224, 4.298, 4.329], [3.438, 1.477, 6.866], [7.382, 10.308, 9.906], [7.602, 6.909, 10.195], [2.923, 7.784, 9.403], [3.811, 4.216, 6.469], [0.553, 2.142, 4.248]], "Sc": [[0.078, 3.863, 5.504], [8.971, 0.131, 8.554]], "Si": [[9.743, 3.05, 9.839], [1.989, 2.369, 3.434], [7.83, 5.341, 7.047], [6.921, 3.287, 8.732], [7.786, 0.107, 4.339], [2.944, 4.604, 1.86], [3.892, 7.91, 5.309], [8.925, 7.064, 9.204], [3.413, 6.369, 9.968], [2.964, 2.88, 6.181], [6.354, 6.813, 0.883], [5.474, 8.935, 2.955], [0.597, 5.676, 0.607], [8.113, 1.995, 6.497], [0.05, 0.75, 5.146], [3.288, 5.633, 7.085], [2.71, 0.041, 6.566], [8.522, 7.644, 5.282], [7.601, 3.516, 4.626], [3.419, 0.283, 1.532], [1.079, 6.846, 5.434], [9.503, 5.711, 3.427], [5.694, 4.639, 2.842], [3.008, 9.363, 9.243], [4.953, 2.699, 0.821]], "Ta": [[5.841, 0.748, 9.398]]}}, "run_times": ["a learned potential's quench at 7 K/ps in LAMMPS, 4 melts to a run, 4 runs (400 to 403 atoms): 4,256 to 4,363 s each on 4 vCPUs (AMD EPYC).", "a learned potential's quench of 6 small cells in LAMMPS (79 atoms): 202 s on 4 vCPUs (AMD EPYC).", "r²SCAN relaxation, 6 runs (79 to 82 atoms): 43 to 131 s each on 16 vCPUs (AMD EPYC, Intel Xeon).", "r²SCAN single point, 6 runs (79 to 82 atoms): 9 to 15 s each on 16 vCPUs (AMD EPYC, Intel Xeon).", "HSE06 single point, 6 runs (79 to 82 atoms): 13 to 27 s each on 16 vCPUs (AMD EPYC, Intel Xeon)."]}